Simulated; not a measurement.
{"material": "amorphous Si₉₃Mg₇ oxynitride with 18% N", "family": "silicate, aluminate and oxynitride glasses", "design": {"Al": 0, "Mg": 7, "Sr": 0, "La": 0, "Y": 0, "Sc": 0, "Ta": 0, "Ti": 0, "nitrogen": 18}, "nominal_atomic_percent": {"Si": 33.57, "Mg": 2.53, "O": 52.4, "N": 11.5}, "method": "One small cell of this glass, which a learned potential quenched from the melt. r²SCAN in the DFT code relaxed the atoms without spin, in a cell whose volume the potential had set, and HSE06 was run on the result. A gap lies between a cell's highest filled and lowest empty levels at Γ, so tail and defect states count. The formation energy is from the elements' crystals and O₂ and N₂ molecules, with no correction. The quench is many orders of magnitude faster than any real melt's, and the glass has no hydrogen or pores, so a deposited film may be denser or lighter. This composition may crystallise, unmix or lose nitrogen when it is really melted.", "check_against_measurements": "None of these values has been checked against measurements.", "atoms_in_the_cell": {"Mg": 2, "N": 10, "O": 43, "Si": 28}, "shows_crystalline_order": false, "formation_energy_ev_per_atom": -2.489, "r2scan_gap_ev": 4.517, "hse06_gap_ev": 5.479, "relaxation": {"converged": true, "steps": 7, "energy_change_ev": -0.1, "largest_force_left_ev_per_angstrom": 0.052}, "structure_from_the_learned_potential": {"cubic_cell_side_angstrom": 10.43, "positions_angstrom": {"Mg": [[5.116, 10.362, 2.691], [9.488, 3.376, 9.448]], "N": [[2.531, 2.48, 9.633], [6.281, 8.606, 5.181], [1.389, 1.334, 1.525], [5.184, 3.26, 9.481], [4.424, 2.053, 7.184], [7.779, 4.141, 10.018], [1.127, 8.858, 5.469], [3.381, 7.884, 5.585], [5.77, 9.161, 1.086], [0.858, 3.723, 6.056]], "O": [[0.409, 1.012, 5.82], [9.499, 10.088, 1.233], [9.969, 2.249, 8.011], [5.54, 7.157, 2.976], [8.759, 2.526, 5.651], [6.72, 0.406, 3.744], [2.089, 7.889, 3.159], [7.852, 9.44, 9.841], [2.061, 5.501, 4.474], [8.788, 9.786, 5.341], [4.587, 9.8, 6.857], [8.079, 7.507, 3.399], [6.789, 0.647, 6.416], [0.533, 3.73, 0.604], [2.168, 8.573, 8.048], [6.457, 6.315, 0.683], [5.307, 7.162, 7.165], [1.192, 3.467, 3.28], [0.192, 10.234, 3.522], [3.508, 10.003, 3.774], [4.142, 1.577, 1.076], [5.708, 0.193, 8.959], [4.706, 4.731, 6.153], [4.095, 7.134, 0.784], [8.314, 5.23, 2.047], [1.729, 7.584, 0.03], [6.722, 6.022, 5.194], [0.652, 4.529, 8.729], [10.428, 9.095, 9.48], [3.295, 3.096, 4.813], [9.633, 2.059, 2.312], [2.754, 5.154, 10.075], [7.17, 2.677, 7.764], [6.033, 3.71, 1.547], [6.097, 2.823, 5.253], [2.484, 10.166, 10.11], [2.127, 5.713, 1.908], [6.67, 5.132, 7.785], [6.61, 1.268, 0.579], [9.188, 7.534, 0.935], [10.36, 6.391, 3.117], [1.464, 6.334, 6.97], [2.931, 4.143, 7.741]], "Si": [[2.634, 1.206, 0.38], [4.872, 8.377, 6.174], [7.288, 2.296, 6.215], [10.396, 10.048, 5.12], [10.228, 2.369, 6.458], [1.618, 8.896, 9.522], [7.137, 4.846, 0.974], [1.706, 3.961, 9.882], [1.533, 6.393, 3.226], [1.971, 7.857, 6.603], [5.508, 2.484, 0.591], [2.595, 8.848, 4.37], [6.685, 3.865, 8.8], [8.994, 6.683, 2.325], [1.465, 4.751, 7.295], [10.38, 0.578, 2.16], [5.348, 0.614, 7.465], [1.87, 3.893, 4.666], [6.475, 10.166, 10.366], [0.61, 2.807, 1.966], [7.204, 10.033, 5.003], [5.857, 5.762, 6.563], [3.782, 2.956, 8.523], [6.659, 7.281, 4.151], [2.694, 6.446, 0.606], [4.578, 3.151, 5.803], [9.22, 8.965, 0.133], [5.544, 7.51, 1.346]]}}, "structure_relaxed_by_dft": {"cubic_cell_side_angstrom": 10.43, "positions_angstrom": {"Mg": [[5.161, 10.293, 2.76], [9.49, 3.435, 9.423]], "N": [[2.509, 2.448, 9.616], [6.261, 8.61, 5.154], [1.387, 1.336, 1.531], [5.175, 3.249, 9.467], [4.42, 2.047, 7.165], [7.756, 4.126, 9.991], [1.139, 8.861, 5.48], [3.387, 7.886, 5.593], [5.79, 9.164, 1.092], [0.864, 3.727, 6.064]], "O": [[0.413, 1.012, 5.85], [9.498, 10.088, 1.263], [9.946, 2.28, 8.015], [5.509, 7.183, 2.965], [8.757, 2.513, 5.642], [6.796, 0.388, 3.731], [2.11, 7.903, 3.162], [7.869, 9.484, 9.835], [2.05, 5.515, 4.464], [8.798, 9.779, 5.363], [4.593, 9.781, 6.888], [8.048, 7.48, 3.376], [6.77, 0.645, 6.393], [0.538, 3.731, 0.608], [2.158, 8.606, 8.053], [6.494, 6.328, 0.698], [5.314, 7.162, 7.182], [1.17, 3.474, 3.281], [0.211, 10.256, 3.548], [3.523, 10.012, 3.804], [4.137, 1.587, 1.062], [5.715, 0.221, 8.966], [4.663, 4.734, 6.15], [4.112, 7.123, 0.755], [8.342, 5.202, 2.01], [1.726, 7.549, 0.009], [6.656, 6.017, 5.167], [0.669, 4.547, 8.74], [0.006, 9.109, 9.504], [3.28, 3.098, 4.803], [9.637, 2.06, 2.323], [2.797, 5.114, 10.103], [7.169, 2.659, 7.744], [6.017, 3.722, 1.533], [6.081, 2.836, 5.238], [2.49, 10.139, 10.154], [2.126, 5.718, 1.905], [6.654, 5.107, 7.757], [6.613, 1.276, 0.597], [9.157, 7.549, 0.929], [10.354, 6.418, 3.092], [1.49, 6.34, 6.993], [2.927, 4.133, 7.766]], "Si": [[2.635, 1.194, 0.395], [4.885, 8.371, 6.18], [7.28, 2.289, 6.183], [10.404, 10.05, 5.139], [10.219, 2.372, 6.471], [1.618, 8.887, 9.541], [7.136, 4.838, 0.954], [1.72, 3.95, 9.885], [1.526, 6.414, 3.217], [1.987, 7.871, 6.614], [5.5, 2.482, 0.582], [2.605, 8.86, 4.384], [6.671, 3.84, 8.77], [8.976, 6.676, 2.305], [1.474, 4.759, 7.303], [10.374, 0.58, 2.181], [5.362, 0.609, 7.459], [1.861, 3.912, 4.657], [6.479, 10.175, 10.379], [0.604, 2.805, 1.968], [7.221, 10.015, 5.005], [5.833, 5.765, 6.556], [3.777, 2.929, 8.516], [6.633, 7.276, 4.132], [2.719, 6.435, 0.6], [4.568, 3.157, 5.79], [9.217, 8.981, 0.142], [5.556, 7.514, 1.336]]}}, "run_times": ["a learned potential's quench at 7 K/ps in LAMMPS, 4 melts to a run, 4 runs (399 atoms): 4,934 to 5,841 s each on 4 vCPUs (AMD EPYC).", "a learned potential's quench of 6 small cells in LAMMPS (83 atoms): 356 s on 4 vCPUs (AMD EPYC).", "r²SCAN relaxation, 6 runs (78 to 83 atoms): 16 to 60 s each on 16 vCPUs (AMD EPYC).", "r²SCAN single point, 6 runs (78 to 83 atoms): 7 to 10 s each on 16 vCPUs (AMD EPYC).", "HSE06 single point, 6 runs (78 to 83 atoms): 14 to 23 s each on 16 vCPUs (AMD EPYC)."]}